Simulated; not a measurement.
{"series": "Adsorption of HCl on TiN(111), beyond DFT", "what_changes": "how the surface is ended", "about": "These values are gathered from the members' own records, and the series may have further members that aren't given here. A pair of members is compared in the methods that have both. The methods disagree on it if two put it in opposite orders, each by more than any stated margin, and it's otherwise too close to tell if one is within that margin. Signs are counted likewise. A percentage is null where the mean size is within the margin. Agreement between methods doesn't show that they're right.", "quantities": [{"quantity": "adsorption energy, in eV", "methods_and_checks": ["Plane-wave PAW DFT, with one adsorbate in a periodic slab's cell. A learned potential proposed the poses, r²SCAN+rVV10 relaxed the best, and the other functionals took its lowest structure, which they relaxed again on metals and left as it was elsewhere, so another form may be lower in them. Each value is for the lowest structure found in which the adsorbate stays whole, counted from the clean slab and the free adsorbate, and is negative for binding. A member that reacted in every start, or in effect in its lowest structure, is missing. Reactions weren't searched for and no barrier was calculated, so a member with no remark on a lower product may be only metastable too. Members can also differ in their cell, as each one's coverage shows, and unlike surfaces in their slab's thickness and in how fully they're ended. The methods beyond DFT are single points on r²SCAN+rVV10's structures. The RPA takes the whole slab and PBEsol's orbitals, and rSE adds renormalised single excitations. A CCSD(T)-corrected value is RPA+rSE's on the slab, or failing that r²SCAN+rVV10's, plus CCSD(T)'s difference from it on a capped cluster."], "members": [{"member": "TiN(111), with a full layer of NH in the places of the next N", "note": "1.1 per nm²; no bond to the surface; the search also met a lower product of a reaction, at -0.75 eV in r²SCAN+rVV10; in r²SCAN+rVV10 its class is unchecked against measurements; its own record has a doubt; in RPA its class is unchecked against measurements. ", "RPA": -0.11, "r²SCAN+rVV10": -0.15, "rev-vdW-DF2": -0.14, "vdW-DF2": -0.16}, {"member": "TiN(111), with a full layer of O in the places of the next N", "note": "1.1 per nm²; hydrogen-bonded; in r²SCAN+rVV10 its class is unchecked against measurements; in RPA its class is unchecked against measurements", "RPA": -0.13, "r²SCAN+rVV10": -0.19, "rev-vdW-DF2": -0.17, "vdW-DF2": -0.19}, {"member": "TiN(111), with a full layer of O in the places of the next N, and H on one O in three", "note": "1.1 per nm²; hydrogen-bonded; in r²SCAN+rVV10 its class is unchecked against measurements; in RPA its class is unchecked against measurements", "RPA": -0.34, "r²SCAN+rVV10": -0.58, "rev-vdW-DF2": -0.53, "vdW-DF2": -0.44}], "agreement": {"margin": 0.05, "all methods": {"on_each_member's_sign": {"agree": 3, "disagree": 0}, "on_each_pair's_order": {"agree": 2, "disagree": 0, "too_close_to_tell": 1}}, "r²SCAN+rVV10 against RPA": {"on_each_member's_sign": {"agree": 3, "disagree": 0}, "on_each_pair's_order": {"agree": 2, "disagree": 0, "too_close_to_tell": 1}, "mean_difference": -0.113, "mean_absolute_difference_as_percent_of_the_mean_size": 58.6, "mean_absolute_difference_in_changes_between_members_as_percent_of_their_mean_size": 87.0}, "rev-vdW-DF2 against RPA": {"on_each_member's_sign": {"agree": 3, "disagree": 0}, "on_each_pair's_order": {"agree": 2, "disagree": 0, "too_close_to_tell": 1}, "mean_difference": -0.0867, "mean_absolute_difference_as_percent_of_the_mean_size": 44.8, "mean_absolute_difference_in_changes_between_members_as_percent_of_their_mean_size": 69.6}, "vdW-DF2 against RPA": {"on_each_member's_sign": {"agree": 3, "disagree": 0}, "on_each_pair's_order": {"agree": 2, "disagree": 0, "too_close_to_tell": 1}, "mean_difference": -0.07, "mean_absolute_difference_as_percent_of_the_mean_size": 36.2, "mean_absolute_difference_in_changes_between_members_as_percent_of_their_mean_size": 21.7}}}]}